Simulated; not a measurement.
{"property": "segregation of a dopant, solute or vacancy to a planar fault", "host": "BN", "host_structure": "zinc-blende", "fault": "intrinsic stacking fault on (1 1 1)", "guest": "Fe on a site of B, neutral", "series": ["Guests on sites of B at the intrinsic stacking fault on (1 1 1) in zinc-blende BN"], "definition": "A segregation energy is that of the cell with the guest at a site, less that with it at the reference, 10.7 Å from the fault's middle. A negative one means that the fault binds the guest. The record is for this charge alone, which needn't be the stable one.", "method": "r²SCAN, with plane waves and PAW, in a fixed periodic cell of 264 sites, in which the faults lie 23 Å apart and the guest 8.8 Å from its images. The learned potential PET-MAD, which knows no charge, relaxed 24 starts, with the guest or its neighbours pushed off each site. r²SCAN relaxed every atom, from each ideal site, shaken and without symmetry. The plane waves faded out smoothly about a cutoff of 510 eV, with Gaussian smearing of 0.01 eV, and energies are taken to zero width. The k-mesh was 3×3×1, shifted off Γ. The DFT code's search for lower electronic states ran on each final structure, and included magnetic ones. HSE06 and PBEsol repeated the main sites as single points on r²SCAN's structures, at 480 and 480 eV. The structures were scaled by 0.999 for PBEsol, which brings the pure host to that functional's own volume. There is no spin–orbit coupling, and no vibration or temperature. Neighbours are listed out to 1.91 Å, or to 1.22 times the nearest one's distance if that is more. Each site that had ended in a low spin was relaxed again, from a moment of 5 μB and with the guest's bonds lengthened.", "known_errors": "No segregation energy has been checked against a measurement. Wider or longer cells moved ten guests' energies by 0.003 eV (3%) on average, and at most by 0.019. A search with about three times the starts, and harder shakes, changed one of 32 cases drawn at random by over 0.01 eV: an interstitial H, by 0.08. None of those guests had a lone pair.", "doubts": ["Some of these results are doubtful; see the notes after them."], "segregation_energy_on_the_site_nearest_the_fault's_middle_eV": {"r2SCAN": -0.314, "HSE06": -0.328}, "sites": [{"height_ang": 0.26, "segregation_energy_eV": {"r2SCAN": -0.314, "HSE06": -0.328}, "r2SCAN": {"without_the_guest": {"stacking": "hexagonal", "neighbours_ang": "3 N at 1.566, 1 N at 1.574", "bader_charge_e": 2.26}, "neighbours_ang": "1 N at 1.816, 3 N at 1.821", "move_off_the_site_ang": 0.0, "bader_charge_e": 1.52, "moment_muB": 3.71, "gap_on_a_mesh_that_misses_the_band_edges_eV": 1.71}}, {"height_ang": -1.84, "segregation_energy_eV": {"r2SCAN": -0.101, "HSE06": -0.102, "PBEsol": -0.054}, "r2SCAN": {"without_the_guest": {"stacking": "hexagonal", "neighbours_ang": "3 N at 1.564, 1 N at 1.575", "bader_charge_e": 2.26}, "neighbours_ang": "1 N at 1.804, 3 N at 1.811", "move_off_the_site_ang": 0.02, "bader_charge_e": 1.5, "moment_muB": 3.68, "gap_on_a_mesh_that_misses_the_band_edges_eV": 1.64}}, {"height_ang": 2.36, "segregation_energy_eV": {"r2SCAN": -0.188}, "r2SCAN": {"without_the_guest": {"stacking": "cubic", "neighbours_ang": "4 N at 1.564", "bader_charge_e": 2.27}, "neighbours_ang": "4 N at 1.817", "move_off_the_site_ang": 0.02, "bader_charge_e": 1.52, "moment_muB": 3.7, "gap_on_a_mesh_that_misses_the_band_edges_eV": 1.65}}, {"height_ang": -3.93, "segregation_energy_eV": {"r2SCAN": 0.03}, "r2SCAN": {"without_the_guest": {"stacking": "cubic", "neighbours_ang": "4 N at 1.563", "bader_charge_e": 2.26}, "neighbours_ang": "4 N at 1.807", "move_off_the_site_ang": 0.0, "bader_charge_e": 1.5, "moment_muB": 3.67, "gap_on_a_mesh_that_misses_the_band_edges_eV": 1.63}}, {"height_ang": -10.18, "segregation_energy_eV": {"r2SCAN": 0.0}, "r2SCAN": {"without_the_guest": {"stacking": "cubic", "neighbours_ang": "4 N at 1.563", "bader_charge_e": 2.26}, "neighbours_ang": "4 N at 1.808", "move_off_the_site_ang": 0.01, "bader_charge_e": 1.5, "moment_muB": 3.67, "gap_on_a_mesh_that_misses_the_band_edges_eV": 1.64}}, {"height_ang": 10.7, "role": "the reference", "stands_at_eV": 0.0, "r2SCAN": {"without_the_guest": {"stacking": "cubic", "neighbours_ang": "4 N at 1.563", "bader_charge_e": 2.26}, "neighbours_ang": "4 N at 1.808", "move_off_the_site_ang": 0.01, "bader_charge_e": 1.5, "moment_muB": 3.67, "gap_on_a_mesh_that_misses_the_band_edges_eV": 1.64}}], "change_in_the_fault's_energy_for_each_percent_of_those_sites_mJ_per_m2": {"about": "It's an estimate for dilute guests spread at random, with no segregation. One part sums the energies on the 4 atomic planes of B nearest the fault, and is uncertain by about 0.6, from the reference alone. The other is from the fault's own stress, as each per cent changes the lattice by +0.289%, taken as alike along all axes.", "r2SCAN": -8.4, "its_parts": {"from_the_sites": -16.3, "from_the_lattice": 7.9}}, "relaxation_volume_at_the_reference_from_the_cell's_pressure_r2SCAN_ang3": 10.2, "clean_fault_r2SCAN": {"energy_mJ_per_m2": 208, "expansion_along_the_normal_ang": 0.037, "volume_for_each_site_ang3": 5.89}, "perfect_crystal_r2SCAN": {"space_group": "F-43m (216)", "unstrained_cell_to_which_the_indices_refer": {"a_ang": 3.61, "b_ang": 3.61, "c_ang": 3.61, "alpha": 90.0, "beta": 90.0, "gamma": 90.0}, "bulk_modulus_at_fixed_shape_and_sites_GPa": 391, "unstrained_gap_eV": 5.0}, "structures_r2SCAN": {"about": "The atoms are those nearest the guest, in Å from it, with z along the fault's normal.", "cell_ang": [[7.657, -4.421, 0.0], [0.0, 8.842, 0.0], [0.0, 0.0, 22.962]], "at_a_height_of_0.26_ang": ["Fe 0.000 0.000 0.000", "N 0.000 0.000 1.816", "N -1.485 -0.857 -0.613", "N 0.000 1.714 -0.613", "N 1.485 -0.857 -0.613", "B 1.282 2.264 -0.008", "B 2.602 -0.022 -0.008", "B -1.320 -2.242 -0.008", "B 1.320 -2.242 -0.008", "B -2.602 -0.022 -0.008", "B -1.282 2.264 -0.008", "N 0.000 0.000 -2.607", "B -1.325 -0.765 -2.132", "B 0.000 1.530 -2.132", "B 1.325 -0.765 -2.132", "B -1.290 -0.745 2.161", "B 0.000 1.490 2.161", "B 1.290 -0.745 2.161"], "at_the_reference": ["Fe 0.000 0.000 0.000", "N 0.000 0.000 1.808", "N 1.472 0.850 -0.618", "N 0.000 -1.699 -0.618", "N -1.472 0.850 -0.618", "B 1.315 2.242 -0.022", "B 2.599 0.018 -0.022", "B -1.284 -2.260 -0.022", "B 1.284 -2.260 -0.022", "B -2.599 0.018 -0.022", "B -1.315 2.242 -0.022", "B -1.289 -0.744 2.136", "B 1.289 -0.744 2.136", "B 0.000 1.488 2.136", "B 1.314 0.759 -2.133", "B 0.000 -1.518 -2.133", "B -1.314 0.759 -2.133"]}, "notes_on_the_results": {"doubts": ["In PBEsol the largest moments at the main sites are 0.7, 0.72 and 0.71 μB, unlike r²SCAN's, so its energies are of another magnetic state.", "Every method takes the structures that r²SCAN prefers. At one or more sites, PBEsol prefers another form or spin, so from its own lowest structures its energies would differ."]}, "run_times": ["r²SCAN relaxation of the perfect crystal, in the DFT code (2 atoms): 6 s on 8 vCPUs (AMD EPYC).", "r²SCAN relaxation of a fault, with single points of it and of the perfect crystal, in the DFT code (22 atoms): 34 s on 16 vCPUs (AMD EPYC).", "a search of a guest's sites and forms on the learned potential PET-MAD (264 atoms): 212 s on 16 vCPUs (Intel Xeon).", "r²SCAN runs of the wide cell without a guest, in the DFT code, 2 runs (264 atoms): 17 to 66 s each on 16 vCPUs (AMD EPYC).", "r²SCAN relaxation and single point of a guest at one site, in the DFT code, 9 runs (264 atoms): 438 to 2,249 s each on 16 vCPUs (AMD EPYC, Intel Xeon).", "HSE06 single points on r²SCAN's structures, in the DFT code (264 atoms): 3,638 s on 32 vCPUs (AMD EPYC).", "PBEsol search for the perfect crystal's volume, in the DFT code (2 atoms): 4 s on 8 vCPUs (AMD EPYC).", "PBEsol single points on r²SCAN's structures, in the DFT code, 3 runs (264 atoms): 515 to 636 s each on 16 vCPUs (AMD EPYC 9755, Intel Xeon)."]}